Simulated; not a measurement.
{"property": "nucleation of a metal on a surface: a small cluster, flat against heaped", "metal": "Cu", "atoms": 2, "substrate": "Ru(0001)", "series": ["Cu clusters on Ru(0001), by the number of atoms", "Clusters of 2 atoms on Ru(0001), by the metal", "Clusters of 2 Cu atoms, by the substrate"], "slab": "The slab was cut from the bulk crystal, and its lowest 32 atoms are held. Its cell has 64 atoms.", "method": "Plane-wave PAW DFT, with a dipole correction, a 3×3 k-mesh and 0.15 eV of Gaussian smearing, from which the energies are extrapolated to none. r²SCAN+rVV10 (cutoff 450 eV) chose the structures. RPBE (420 eV) and PBEsol (420 eV) relaxed those again wherever they give a value, with no wider search. Each of these has its own lattice constant, with r²SCAN+rVV10's c/a. In the DFT code each final energy had a search for lower electronic states with collinear spins, which doesn't try every magnetic order. There is no spin–orbit, zero-point or thermal term, and no vibrations were calculated. The free atom is in each method's lowest state, which needn't be the real atom's.", "search": "The learned potentials PET-MAD-S v1.6.0 and PET-OMat-S v1.0.0 (with D3) relaxed 200 random, grown and altered starts, and any that split or came within 4.3 Å of its periodic image was dropped. r²SCAN+rVV10 at 450 eV on a 2×2 k-mesh shifted off Γ began to relax 7 of their low structures, and went on with 6, of which 2 had the full settings. A potential also chose some of the relaxations' steps, but every structure here ends on DFT's own forces (at most 0.06 eV/Å, or 0.08 in the other relaxed methods).", "definitions": "A cluster is heaped if an atom sits on top of others, or stands over 1.2 Å above one and clearly further from the slab, so an upright one counts. Any other is called flat, and can be tilted, puckered or even three-dimensional. Either may be a saddle. One under which a bond of the slab has parted counts apart, as reacted. Reactions, alloying and defects weren't searched for. But for their difference, the energies are of the lower of flat and heaped, and a positive binding is a gain.", "known_errors": "This method missed our own marks against measurements. In r²SCAN+rVV10, dimers' binding on metals had a median error of 47% (0.09 eV; always guessing the measured median gives 34%), too strong in 6 of 14, with the right sign in 10 of 11 changes over 0.1 eV. Lone atoms' binding, nearly all on metals, had a median error of 26% (0.53 eV; always guessing the measured median gives 15%), too strong in 21 of 26, with the right sign in 48 of 62 changes over 0.1 eV. Whether the flat cluster of six is the lower gave the observed wetting in 50 of 59 pairs, and wrongly said 'wets' in 9 and 'does not wet' in 0, while guessing that metals alone are wetted gets 50. No nitride, silica or passivated face was among these. A search of twice the effort from another seed, on 25 random pairs of this sort, ended over 0.1 eV lower for 8 of 129 structures and as much higher for 1 (by at most 1.2 eV, or 11% of that one's binding against free atoms). It found 6 forms that the first hadn't, and missed 3. With a denser mesh (and a metal one layer thicker) or a wider sheet, the binding per atom of 12 clusters of four against free atoms moved by at most 0.09 eV (2%). Heaped less flat moved by at most 0.11 eV (10% of its mean size), but for one case whose new search missed the lowest heap, by 2.0 eV.", "doubts": ["Some of these results are doubtful; see the notes after them."], "energies_eV": {"binding per atom, against lone adatoms": {"r²SCAN+rVV10": 0.1, "RPBE": 0.07, "PBEsol": 0.1}, "binding of the last atom, against a lone adatom": {"r²SCAN+rVV10": 0.21, "RPBE": 0.14, "PBEsol": 0.2}, "energy per atom over the bulk metal": {"r²SCAN+rVV10": 0.39, "RPBE": 0.18, "PBEsol": 0.35}, "binding per atom, against free atoms": {"r²SCAN+rVV10": 3.75, "RPBE": 2.86, "PBEsol": 3.72}}, "agreement_on_the_sign": {"binding per atom, against lone adatoms": "all 3 methods agree"}, "forms_not_found": {"heaped": "Of the heaped structures that r²SCAN+rVV10 followed, 3 became flat."}, "structures_in_r²SCAN+rVV10": {"surface_cell_ang": [[10.79, 0.0], [5.39, 9.34]], "flat": {"shape": "a line", "raised_atoms": 0, "distances_between_neighbours_ang": [2.51], "each_atom's_nearest_in_the_slab_ang": ["Ru 2.47, Ru 2.51, Ru 2.57", "Ru 2.47, Ru 2.51, Ru 2.57"], "heights_over_the_clean_slab's_highest_atom_but_H_ang": [1.95, 1.95], "largest_move_of_a_slab_atom_but_H_ang": 0.05, "bader_charge_e": 0.09, "atoms'_Hirshfeld_moments_muB": [0.0, 0.0], "moment_of_the_cell_muB": 0.0, "work_function_eV": 4.66, "binding_within_the_cluster_lifted_off_and_frozen_eV": 1.93, "binding_of_that_frozen_cluster_to_the_slab_eV": 5.56, "distance_to_its_periodic_image_ang": 8.3, "atoms_from_its_middle_ang": ["Cu -1.25 0.00 0.00", "Cu 1.25 0.00 0.00"], "nearest_slab_atoms_ang": ["Ru 0.00 -0.83 -1.96", "Ru -1.36 1.59 -1.95", "Ru 1.35 1.59 -1.95", "Ru 2.73 -0.81 -1.94", "Ru -2.73 -0.81 -1.94"]}}, "lone_adatom": {"binding_against_the_free_atom_eV": {"r²SCAN+rVV10": 3.64, "RPBE": 2.79, "PBEsol": 3.62}, "in_r²SCAN+rVV10": {"each_atom's_nearest_in_the_slab_ang": ["Ru 2.50, Ru 2.50, Ru 2.50"], "heights_over_the_clean_slab's_highest_atom_but_H_ang": [1.93], "largest_move_of_a_slab_atom_but_H_ang": 0.04, "bader_charge_e": 0.07, "atoms'_Hirshfeld_moments_muB": [0.0], "moment_of_the_cell_muB": 0.0, "work_function_eV": 4.82}}, "free_atom's_unpaired_electrons": {"r²SCAN+rVV10": 1.0, "RPBE": 1.0, "PBEsol": 1.0}, "bulk_metal_cohesive_energy_eV": {"r²SCAN+rVV10": 4.14, "RPBE": 3.04, "PBEsol": 4.08}, "clean_slab_in_r²SCAN+rVV10": {"work_function_eV": 5.15}, "notes_on_the_results": {"doubts": ["The program questioned the state or energy of the lone adatom in r²SCAN+rVV10 (unconfirmed_nonmagnetic_state)."]}, "run_times": ["search for a cluster's structures on the learned potential PET-MAD-S v1.6.0, 2 runs (65 to 66 atoms): 135 to 222 s each on 8 vCPUs (AMD EPYC).", "search for a cluster's structures on the learned potential PET-OMat-S v1.0.0, 2 runs (65 to 66 atoms): 37 to 139 s each on 8 vCPUs (AMD EPYC, Intel Xeon).", "r²SCAN+rVV10 points of a first look at a cluster (first steps chosen on PET-MAD-S v1.6.0, corrected to them), in the DFT code, 5 runs (65 to 66 atoms): 68 to 87 s each on 8 vCPUs (AMD EPYC).", "r²SCAN+rVV10 points of a first look at a cluster (first steps chosen on PET-OMat-S v1.0.0, corrected to them), in the DFT code, 4 runs (66 atoms): 65 to 71 s each on 8 vCPUs (AMD EPYC).", "r²SCAN+rVV10 points that relax a cluster (first steps chosen on PET-OMat-S v1.0.0, corrected to them), in the DFT code, 2 runs (66 atoms): 192 to 238 s each on 8 vCPUs (AMD EPYC).", "r²SCAN+rVV10 points that relax a cluster, with the search for lower states (first steps chosen on PET-OMat-S v1.0.0, corrected to them), in the DFT code, 2 runs (66 atoms): 918 to 1,223 s each on 16 vCPUs (AMD EPYC).", "RPBE points that relax a cluster, with the search for lower states (first steps chosen on PET-OMat-S v1.0.0, corrected to them), in the DFT code (66 atoms): 231 s on 16 vCPUs (AMD EPYC).", "PBEsol points that relax a cluster, with the search for lower states (first steps chosen on PET-OMat-S v1.0.0, corrected to them), in the DFT code (66 atoms): 174 s on 16 vCPUs (AMD EPYC).", "r²SCAN+rVV10 single points of a cluster lifted off its slab, with the search for lower states, in the DFT code (2 atoms): 39 s on 8 vCPUs (AMD EPYC).", "r²SCAN+rVV10 relaxation of a bulk metal in the DFT code, 2 runs (1 to 2 atoms): 8 to 12 s each on 8 vCPUs (AMD EPYC).", "r²SCAN+rVV10 relaxation of a clean slab (64 atoms): 989 s on 16 vCPUs (AMD EPYC).", "test of whether clusters break a slab's bonds, on the learned potential PET-MAD-S v1.6.0 (68 atoms): 86 s on 4 vCPUs (AMD EPYC).", "test of whether clusters break a slab's bonds, on the learned potential PET-OMat-S v1.0.0 (68 atoms): 60 s on 4 vCPUs (AMD EPYC).", "r²SCAN+rVV10 points that relax a cluster, with the search for lower states (first steps chosen on PET-MAD-S v1.6.0, corrected to them), in the DFT code, 2 runs (65 atoms): 831 to 944 s each on 16 vCPUs (AMD EPYC).", "RPBE relaxation of a bulk metal in the DFT code, 2 runs (1 to 2 atoms): 6 to 8 s each on 8 vCPUs (AMD EPYC).", "RPBE relaxation of a clean slab, 2 runs (64 atoms): 16 to 204 s each on 16 vCPUs (AMD EPYC).", "RPBE points that relax a cluster, with the search for lower states (first steps chosen on PET-MAD-S v1.6.0, corrected to them), in the DFT code (65 atoms): 217 s on 16 vCPUs (AMD EPYC).", "PBEsol relaxation of a bulk metal in the DFT code, 2 runs (1 to 2 atoms): 7 to 8 s each on 8 vCPUs (AMD EPYC).", "PBEsol relaxation of a clean slab, 2 runs (64 atoms): 16 to 181 s each on 16 vCPUs (AMD EPYC).", "PBEsol points that relax a cluster, with the search for lower states (first steps chosen on PET-MAD-S v1.6.0, corrected to them), in the DFT code (65 atoms): 168 s on 16 vCPUs (AMD EPYC).", "r²SCAN+rVV10 single point of a clean slab, with the search for lower states, in the DFT code (64 atoms): 909 s on 16 vCPUs (AMD EPYC).", "r²SCAN+rVV10 states of a free atom in the DFT code (1 atoms): 31 s on 8 vCPUs (AMD EPYC).", "RPBE single point of a clean slab, with the search for lower states, in the DFT code (64 atoms): 220 s on 16 vCPUs (AMD EPYC).", "RPBE states of a free atom in the DFT code (1 atoms): 11 s on 8 vCPUs (AMD EPYC).", "PBEsol single point of a clean slab, with the search for lower states, in the DFT code (64 atoms): 203 s on 16 vCPUs (AMD EPYC).", "PBEsol states of a free atom in the DFT code (1 atoms): 11 s on 8 vCPUs (AMD EPYC)."]}